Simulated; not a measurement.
{"formula": "Ba4Ti3O10", "space_group": "I4/mmm", "property": "elastic stiffness", "method": {"name": "r²SCAN, from the stresses under small strains with the atoms relaxed, at 0 K", "program": "dft", "known_error": "In our tests of r²SCAN on semiconductors and insulators without moments, the bulk modulus was typically 6% from the measured one (167 crystals), and the shear modulus 4%, mostly too high (57)."}, "notes": ["The remaining notes are on the crystal's structure and ground state.", "The gap in r²SCAN is typically 20 to 30% too narrow, by our tests."], "caution": "Some of these results are doubtful; see the notes after them.", "structure": {"cell": {"a": 4.002, "c": 29.332}, "sites": [["Ba", "4e", 0, 0, 0.2987], ["Ba", "4e", 0, 0, 0.4325], ["Ti", "2a", 0, 0, 0], ["Ti", "4e", 0, 0, 0.1373], ["O", "4c", 0, 0.5, 0], ["O", "4e", 0, 0, 0.0679], ["O", "4e", 0, 0, 0.2033], ["O", "8g", 0, 0.5, 0.1369]], "relaxed_in": "r²SCAN", "starting_structure": "a guess, made by putting other elements into another crystal's structure, and relaxing or resizing it with learned potentials"}, "values": {"bulk_modulus_GPa": null, "shear_modulus_GPa": null, "young_modulus_GPa": null, "poisson_ratio": null, "elastically_stable": null, "elastic_constants_GPa": null, "density_g_per_cm3": 6.03}, "ground_state": {"method": "r²SCAN", "program": "dft", "energy_above_hull_meV_per_atom": 7, "magnetic_order": "none"}, "notes_on_the_results": {"notes": ["Two cells with opposite strains lie on average 0.70 meV per atom lower than they would if their stress were linear in the strain, so the stresses give no reliable elastic constants. That happens where the structure is a shallow saddle at 0 K, so that a small strain of either sign tips its atoms off their places.", "A linear fit to the stresses all the same gives, in GPa, C₁₁ = 256, C₁₂ = 86.7, C₁₃ = 83.4, C₃₃ = 223, C₄₄ = 52.7, C₆₆ = 113 (atoms relaxed under strains of about 1%, x along a and y in the plane of a and b). Hill's mean of those gives a bulk modulus of 138 GPa and a shear modulus of 72.8 GPa. These numbers may be far off, and don't count as results."]}, "run_times": {"this_property": ["r²SCAN relaxation in a fixed cell for the elastic constants, 4 runs (17 atoms, 81 k-points): from 13 s (5 steps) to 24 s (9 steps) on 16 vCPUs (AMD EPYC), summing to 77 s.", "r²SCAN relaxation in a fixed cell for the elastic constants (17 atoms, 81 k-points, 4 steps): 22 s on 4 vCPUs (AMD EPYC).", "Together these used 22 vCPU-minutes."]}}